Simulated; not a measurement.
{"formula": "RaSrCu2O4", "space_group": "P4/mmm", "property": "magnetic ground state among collinear orders", "method": {"name": "r²SCAN", "program": "dft", "known_error": "On oxides and halides that come out as metals without a U in our tests, it told rightly whether a magnet has a net moment or is an antiferromagnet in 25 of 44, and gave moments to 32 of 38 that have no magnetic order."}, "notes": ["The moments are spins alone, and a site's is that within a sphere whose radius is about 0.4 of its atom's shortest bond.", "The values with spin–orbit coupling rest on a further run, with no atom moved and the spins started along c. All the others leave it out.", "Nearly all the compounds of Ra from which the hull is built are copies of like elements' compounds, so a missing competing phase is likelier than usual.", "Without a U, r²SCAN can turn an insulating oxide or halide with moments into a metal.", "r²SCAN can give a metal moments that are too large, or that the real one lacks, and can choose the wrong order."], "caution": "Some of these results are doubtful; see the notes after them.", "values": {"magnetic_order": "antiferromagnetic", "kind_of_order_is_decided_in_this_method": true, "net_moment_μB_per_formula_unit": 0.0, "site_moments_μB": {"Cu": [0.45, -0.45]}, "with_spin_orbit": {"sizes_of_spin_moments_μB": {"Cu": 0.44}}, "without_it_on_the_same_k_points": {"sizes_of_spin_moments_μB": {"Cu": 0.43}}, "list_of_orders": [{"order": "the ground state's order (spins opposed in all of the Cu–Cu pairs at 3.31 Å, all at 3.95 Å and all at 4.15 Å)", "energy_meV_per_magnetic_atom": -15.3}, {"order": "spins opposed in all of the Cu–Cu pairs at 3.31 Å, all at 3.95 Å and none at 4.15 Å", "energy_meV_per_magnetic_atom": -15.2}, {"order": "spins opposed in none of the Cu–Cu pairs at 3.31 Å, all at 3.95 Å and all at 4.15 Å", "energy_meV_per_magnetic_atom": -14.9}, {"order": "spins opposed in none of the Cu–Cu pairs at 3.31 Å, all at 3.95 Å and none at 4.15 Å", "energy_meV_per_magnetic_atom": -14.7}, {"order": "no moments", "energy_meV_per_magnetic_atom": 0}]}, "structure": {"cell": {"a": 3.953, "c": 7.455}, "sites": [["Ra", "1a", 0, 0, 0], ["Sr", "1b", 0, 0, 0.5], ["Cu", "2h", 0.5, 0.5, 0.2782], ["O", "4i", 0, 0.5, 0.2733]], "relaxed_in": "r²SCAN", "starting_structure": "a guess, made by putting other elements into another crystal's structure, with its cell estimated from like compounds, by learned potentials and a fit to DFT's volumes"}, "ground_state": {"method": "r²SCAN", "program": "dft", "energy_above_hull_meV_per_atom": 51}, "notes_on_the_results": {"notes": ["By their coarse meshes of k-points, the list's energies can be several meV off.", "Spins are opposed in all of the Cu–Cu pairs at 3.31 Å and in all at 3.95 Å. The spins form alternating (112) layers, 2.2 Å apart. The pairs that O bridges at over 140° are Cu–O–Cu at 3.95 Å (178°), all opposed.", "This is the lowest state found from 14 collinear starts. The list's distances and energies, per Cu, are from rougher runs with fewer k-points, on the structure relaxed from parallel spins. With the two compared states relaxed and with the full k-points, this state lies 25 meV per Cu below the state without moments."]}}